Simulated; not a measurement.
{"material": "amorphous As₂₇S₃₉.₄Se₃₃.₆", "family": "chalcogenide glasses", "design": {"Ge": 0, "As": 27, "Sb": 0, "Si": 0, "Ga": 0, "chalcogens": {"S": 54, "Se": 46}}, "nominal_atomic_percent": {"As": 27, "S": 39.42, "Se": 33.58}, "method": "One small cell of this glass, which a learned potential quenched from the melt. r²SCAN-D3 in the DFT code relaxed the atoms without spin, in a cell whose volume the potential had set, and HSE06 was run on the result. A gap lies between a cell's highest filled and lowest empty levels at Γ. The gap without tail states leaves about four orbitals per hundred atoms out of each band. The formation energy is from the elements' crystals, with no correction. The quench is many orders of magnitude faster than any real melt's, and the glass has no hydrogen or pores, so a deposited film may be denser or lighter. This composition may crystallise or unmix when it is really melted. In tests r²SCAN-D3 lowered the potential's resting cells by 20 to 75 meV/atom, so the potential's structures are approximate.", "check_against_measurements": "None of these values has been checked against measurements.", "atoms_in_the_cell": {"As": 22, "S": 32, "Se": 28}, "shows_crystalline_order": false, "formation_energy_ev_per_atom": 0.002, "r2scan_gap_ev": 0.726, "r2scan_gap_without_tail_states_ev": 1.773, "hse06_gap_ev": 1.236, "hse06_gap_without_tail_states_ev": 2.39, "relaxation": {"converged": true, "steps": 26, "energy_change_ev": -2.903, "largest_force_left_ev_per_angstrom": 0.049}, "structure_from_the_learned_potential": {"cubic_cell_side_angstrom": 13.343, "positions_angstrom": {"As": [[4.421, 9.678, 10.275], [0.117, 11.399, 11.05], [5.1, 9.946, 6.916], [9.211, 12.538, 8.607], [6.266, 12.293, 10.094], [3.08, 0.724, 12.547], [12.757, 9.75, 3.034], [8.038, 6.451, 12.298], [10.342, 6.709, 9.591], [3.45, 1.811, 4.377], [9.282, 12.151, 1.27], [1.059, 6.318, 3.487], [8.568, 2.598, 9.121], [9.23, 9.615, 3.667], [10.543, 1.465, 4.231], [1.288, 9.328, 0.288], [0.223, 12.882, 4.275], [9.831, 4.57, 3.483], [9.036, 9.373, 7.233], [2.698, 3.538, 1.182], [10.647, 0.25, 11.551], [7.583, 3.53, 6.003]], "S": [[10.848, 8.794, 2.277], [12.845, 6.892, 5.05], [7.045, 12.922, 8.052], [10.05, 1.251, 8.032], [12.421, 1.014, 12.804], [8.787, 4.356, 7.727], [3.221, 2.99, 12.407], [11.837, 11.391, 4.293], [5.181, 5.979, 10.656], [9.756, 8.242, 5.396], [2.576, 5.777, 0.699], [6.628, 9.846, 9.892], [6.074, 8.103, 5.978], [9.083, 0.53, 13.177], [0.589, 9.209, 11.464], [7.326, 12.848, 2.293], [13.231, 10.912, 1.112], [5.619, 4.535, 6.602], [7.153, 6.327, 10.199], [13.265, 5.104, 8.247], [7.704, 8.192, 2.66], [7.944, 5.219, 4.552], [2.688, 3.804, 5.179], [5.404, 2.392, 3.317], [2.289, 0.521, 1.32], [9.812, 11.466, 6.715], [10.029, 7.366, 11.735], [0.668, 5.854, 13.319], [1.068, 4.062, 3.942], [13.059, 0.551, 6.264], [11.037, 3.501, 5.102], [1.601, 6.079, 7.706]], "Se": [[12.647, 6.123, 10.123], [6.679, 9.509, 1.231], [0.002, 11.094, 8.622], [8.572, 4.065, 12.592], [6.153, 1.342, 11.134], [9.106, 2.459, 2.559], [12.468, 1.121, 2.814], [12.727, 6.012, 1.776], [4.508, 7.586, 11.957], [3.262, 10.713, 13.251], [3.447, 10.677, 5.285], [3.612, 8.626, 8.272], [4.589, 2.933, 7.704], [4.688, 1.046, 6.302], [7.313, 12.243, 4.286], [11.088, 11.23, 11.633], [10.947, 8.848, 8.622], [0.511, 1.143, 11.184], [5.492, 0.51, 13.196], [10.046, 3.543, 10.849], [1.158, 12.943, 7.683], [8.344, 10.452, 13.165], [0.833, 7.845, 6.534], [3.83, 9.21, 3.511], [4.91, 4.084, 2.039], [3.258, 11.93, 1.928], [4.502, 7.273, 4.709], [3.944, 12.117, 9.565]]}}, "structure_relaxed_by_dft": {"cubic_cell_side_angstrom": 13.343, "positions_angstrom": {"As": [[4.9, 9.524, 10.086], [0.59, 11.929, 11.116], [4.895, 9.845, 6.82], [9.138, 12.758, 8.635], [6.414, 12.575, 10.413], [2.993, 0.985, 12.308], [13.032, 9.252, 3.095], [7.779, 6.204, 12.43], [10.12, 7.089, 9.777], [3.779, 1.999, 3.875], [9.208, 12.029, 1.134], [0.836, 5.81, 3.452], [8.537, 2.874, 9.047], [9.533, 9.621, 3.714], [10.19, 1.236, 4.249], [1.509, 9.407, 0.445], [0.22, 12.544, 4.312], [10.231, 4.451, 3.501], [8.879, 9.666, 7.222], [3.232, 3.672, 1.075], [11.012, 0.569, 11.444], [7.851, 3.722, 5.885]], "S": [[10.965, 8.547, 2.372], [12.465, 6.385, 4.843], [6.922, 13.02, 8.251], [9.942, 1.435, 7.949], [12.666, 1.76, 12.403], [8.924, 4.615, 7.68], [2.877, 3.252, 12.253], [12.406, 10.626, 4.81], [4.8, 6.161, 11.096], [9.935, 8.452, 5.603], [2.766, 5.919, 0.915], [6.97, 9.561, 9.837], [5.974, 8.259, 5.663], [9.013, 0.261, 12.993], [0.931, 9.538, 11.676], [7.439, 12.956, 2.357], [0.117, 10.831, 1.538], [5.754, 4.521, 6.347], [6.721, 6.027, 10.411], [12.805, 5.034, 8.975], [7.93, 8.2, 2.742], [8.359, 5.367, 4.449], [2.598, 3.529, 5.091], [5.815, 2.811, 3.211], [1.83, 0.532, 0.915], [9.722, 11.738, 6.702], [9.496, 7.537, 11.925], [1.002, 6.011, 13.303], [0.958, 3.569, 3.839], [13.132, 0.311, 6.255], [10.986, 3.167, 5.185], [0.997, 5.642, 7.769]], "Se": [[12.428, 6.678, 10.412], [6.461, 9.54, 1.798], [0.516, 11.122, 8.8], [8.659, 3.959, 12.599], [5.849, 1.508, 11.006], [9.43, 2.484, 2.328], [12.054, 0.455, 2.917], [12.724, 5.611, 1.549], [4.473, 8.136, 12.039], [3.553, 10.848, 0.399], [2.969, 10.242, 5.362], [3.624, 8.504, 8.362], [4.998, 2.738, 7.34], [4.982, 0.994, 5.698], [6.648, 11.41, 3.599], [11.675, 11.641, 11.85], [10.512, 9.344, 8.988], [13.285, 1.234, 10.318], [5.236, 0.75, 13.156], [10.061, 3.766, 10.747], [1.427, 12.872, 7.536], [7.475, 10.587, 0.014], [0.293, 7.288, 6.478], [3.529, 8.858, 3.543], [5.523, 4.303, 1.574], [3.283, 12.58, 1.954], [4.344, 7.043, 4.753], [4.135, 11.801, 10.078]]}}, "run_times": ["a learned potential's quench at 0.5 K/ps in LAMMPS, 4 melts to a run, 4 runs (399 to 401 atoms): 7,121 to 7,995 s each on 4 vCPUs (AMD EPYC).", "a learned potential's quench of 6 small cells in LAMMPS (81 atoms): 331 s on 4 vCPUs (AMD EPYC).", "r²SCAN-D3 relaxation, 6 runs (81 to 82 atoms): 216 to 440 s each on 16 vCPUs (AMD EPYC, Intel Xeon).", "r²SCAN-D3 single point, 6 runs (81 to 82 atoms): 10 to 18 s each on 16 vCPUs (AMD EPYC).", "HSE06 single point, 6 runs (81 to 82 atoms): 22 to 48 s each on 16 vCPUs (AMD EPYC, Intel Xeon)."]}